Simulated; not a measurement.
{"formula": "Y3Ru3Ge2Si", "space_group": "P-62m", "property": "Bader charges", "method": {"name": "r²SCAN, with Bader's analysis of the density", "program": "our DFT code", "known_error": "In our tests on over 100 crystals, our DFT code's and VASP's mean charges of an element differed by 0.01 e in the median, and by about 0.3 e at most, in perchlorates, where our DFT code's match a calculation with all the electrons."}, "notes": ["A Bader charge is not an oxidation state: in a salt it's usually smaller, and in an alloy it also counts how the atoms share the space.", "Our own script averages the atoms' charges, and gives any maximum of the density on a bond between two like atoms of a non-metal or metalloid to those atoms.", "Electrons between the atoms, as in an electride, count as an atom's unless the density has a maximum there."], "values": {"mean_charges_e": {"Y": 1.66, "Ru": -0.85, "Ge": -1.26, "Si": 0.11}, "mean_basin_volumes_Å3": {"Y": 14.0, "Ru": 20.9, "Ge": 22.3, "Si": 12.9}}, "structure": {"cell": {"a": 7.233, "c": 3.582}, "sites": [["Y", "3f", 0.3962, 0, 0], ["Ru", "3g", 0.7636, 0, 0.5], ["Ge", "2d", "1/3", "2/3", 0.5], ["Si", "1a", 0, 0, 0]], "relaxed_in": "r²SCAN", "starting_structure": "a guess, made by putting other elements into another crystal's structure, and relaxing or resizing it with learned potentials"}, "ground_state": {"method": "r²SCAN", "program": "our DFT code", "energy_above_hull_meV_per_atom": 15, "magnetic_order": "none"}, "run_times": {"this_property": ["Our DFT code, r²SCAN single point with Bader charges (9 atoms, 686 k-points): 29 s on 4 vCPUs (AMD EPYC)."]}}